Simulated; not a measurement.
{"formula": "KNdSiSe4", "space_group": "P2_1", "property": "orbital make-up of the electronic states", "method": {"name": "r²SCAN+rVV10, with Löwdin's projections of the states", "program": "our DFT code", "known_error": "In our tests on 61 crystals, our DFT code and VASP agreed within 0.05 eV on a centre and 1 point on a share nine times in ten, but another choice of orbitals often changes a share by 10 to 60% of itself, and typically moves a centre by 0.1 eV, or by 0.3 for an early metal's d and 0.7 for a metal's p."}, "notes": ["Our DFT code projects the states on free atoms' orbitals, made orthogonal by Löwdin's method, and our own script averages over energy, so counts and shares are approximate.", "A shell's centre is the mean energy of the middle 80% of its filled states, over all its element's atoms, and its marks are the means around their 10% and 90% points. Its count includes its share of the bonds, so a formally empty shell has one too.", "Energies are from the valence-band top, and states are counted down to −17 eV. A shell may have gaps between its marks, so its centre is a mean and needn't be a level. Weight in a distant band can pull a mark far out, and the centre too.", "The shares of the highest filled and the lowest empty state are means over any states that are degenerate with them. Those within 0.3 eV can differ, since a flatter band nearby can outweigh that state.", "The rest of the states lies in shells that aren't named, such as most elements' outer s, or in no orbital, as between the atoms. Most metals' empty p shells aren't projected on, so their neighbours' counts and shares take in part of that weight.", "The d shell of Nd is wide enough to take in part of the neighbours' states, so its weight in the filled states can be too high.", "These states are calculated without spin–orbit coupling, which would split Se 4p.", "The remaining notes are on the crystal's structure and ground state.", "Nd is calculated as trivalent, with its 4f electrons held in the core, so their moment and levels are left out. Its PAW file is pslibrary's, regenerated with an added f projector that was set by agreement with VASP.", "The gap in r²SCAN+rVV10 is usually too narrow, but the 4f levels that are left out, above all Pr's and Tb's, can really lie inside a wide gap, and make the real one narrower still."], "values": {"filled_shells": {"K 3p": {"electrons_per_atom": 6.0, "centre_eV": -13.23, "lower_mark_eV": -13.4, "upper_mark_eV": -13.0}, "Nd 5d": {"electrons_per_atom": 1.8, "centre_eV": null, "lower_mark_eV": null, "upper_mark_eV": -0.7}, "Si 3p": {"electrons_per_atom": 2.3, "centre_eV": null, "lower_mark_eV": null, "upper_mark_eV": -2.7}, "Se 4p": {"electrons_per_atom": 4.7, "centre_eV": -1.83, "lower_mark_eV": -4.3, "upper_mark_eV": -0.4}}, "shares_within_0.3_eV_of_the_valence_band_top_percent": {"Se 4p": 94, "Nd 5d": 3, "the rest": 3}, "shares_within_0.3_eV_of_the_conduction_band_bottom_percent": {"Nd 5d": 64, "Se 4p": 13, "Si 3p": 2, "the rest": 21}, "shares_of_the_highest_filled_state_percent": {"Se 4p": 93, "Nd 5d": 4, "the rest": 3}, "shares_of_the_lowest_empty_state_percent": {"Nd 5d": 65, "Se 4p": 14, "Si 3p": 2, "the rest": 19}}, "structure": {"cell": {"a": 6.747, "b": 6.956, "c": 8.858, "beta": 107.94}, "sites": [["K", "2a", 0.2357, 0, 0.4354], ["Nd", "2a", 0.2706, 0.0094, 0.948], ["Si", "2a", 0.2843, 0.4782, 0.1846], ["Se", "2a", 0.0884, 0.4768, 0.348], ["Se", "2a", 0.0888, 0.4332, 0.9276], ["Se", "2a", 0.4734, 0.7396, 0.765], ["Se", "2a", 0.4854, 0.747, 0.2202]], "relaxed_in": "r²SCAN+rVV10", "starting_structure": "a guess, made by putting other elements into another crystal's structure, and relaxing or resizing it with learned potentials"}, "ground_state": {"method": "r²SCAN+rVV10", "program": "our DFT code", "energy_above_hull_meV_per_atom": 0, "magnetic_order_without_4f_moments": "none"}, "notes_on_the_results": {"notes": ["Part of Nd 5d lies far down, among the s bands, which pull its lower mark down to −10.3 eV, and can pull its centre too, which comes out at −2.62 eV, so neither is given as a value.", "Part of Si 3p lies far down, among the s bands, which pull its lower mark down to −12.2 eV, and can pull its centre too, which comes out at −5.77 eV, so neither is given as a value.", "The highest energy at which K 3p holds most of the states is −13.04 eV, and the next band begins 0.65 eV above that."]}, "run_times": {"this_property": ["Our DFT code, r²SCAN+rVV10 single point with density of states (14 atoms, 48 k-points, 504-point k-mesh for the density of states): 1.9 min on 16 vCPUs (Intel Xeon)."]}}